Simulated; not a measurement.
{"title": "Te (adatom) + Sb (top layer) → Te (top layer) + Sb (adatom), on GaSb(110)", "sort": "incorporation of an adatom", "process": "epitaxy on GaSb from the vapour, or its doping, pretreatment or contamination", "equation": "Te (adatom) + Sb (top layer) → Te (top layer) + Sb (adatom)", "surface": "GaSb(110): unreconstructed, and the face of cleavage rather than the usual one of growth. It is clean.", "series": [{"series": "incorporation of an adatom, as the dopant changes (its sublattice: anion sites; crystal: GaSb; face: (110); cover: none)", "what_changes": "the dopant", "here": "Te"}, {"series": "incorporation of an adatom, as the crystal changes (dopant: Te; its sublattice: anion sites; face: (110); cover: none)", "what_changes": "the crystal", "here": "GaSb"}], "method": {"slab": "The slab has 5 atomic layers, and was built at the bulk's r²SCAN+rVV10 lattice constants. Its lowest layer is held, as is the underside's ending of H. The top's reconstruction and cover were chosen, and weren't tested against others. For this record DFT relaxed all but the 24 held atoms of the slab's 73 (Ga₃₀Sb₃₀H₁₂Te), in a periodic cell of 12.95 by 12.21 Å at 90° (1.58 nm²) that is 25 Å high.", "dft": "Plane-wave PAW DFT in our DFT code, with a cutoff of 510 eV (around which the plane waves fade out), a 2×2 mesh of k-points shifted from Γ by 0.5 and 0.5 of a step, Gaussian smearing of 0.02 eV and a dipole correction. Structures were converged on r²SCAN+rVV10's own forces, to 0.03 eV/Å unless a doubt says otherwise, by our optimiser, in which a learned potential only chooses the next point. Each energy is then a single point with a search for lower electronic states, magnetic ones included. The values in HSE06-D3(BJ), rev-vdW-DF2 and RPBE are such single points on r²SCAN+rVV10's structures, and not those methods' own minima or saddles. RPBE has no dispersion term, so can put a state that dispersion binds, as it does a large adsorbed molecule, far too high.", "search": "Where a state's sites or forms were searched, that was done with the potential PET-MAD (PET-MAD-S 1.6, learned from r²SCAN without spin), with D3(BJ) added. DFT relaxed the lowest few, and its lowest is given, passing over any that were seen to have split or swapped atoms. A lower form may exist."}, "known_errors": ["This sort of energy hasn't been checked against measurements.", "On our structures, mostly of non-metals, VASP's single points repeated 133 of r²SCAN+rVV10's barriers to 0.008 eV on average (1% of their mean size), and 159 reaction energies to 0.012 eV (1%). A finer k-mesh moved such values by under 0.01 eV on average (under 1%), and by 0.17 eV at most.", "Energies are electronic ones, extrapolated to no smearing, with no zero-point, thermal or entropy terms and no spin–orbit coupling. They hold for this slab and coverage, and the slab's size wasn't varied for this case."], "values": [{"quantity": "incorporation energy", "definition": "The change in energy as an adatom of Te and one Sb atom of the top layer swap roles, which is negative where that is favoured. Each adatom is in the lowest place that was found near the site, other than those in which it enters the lattice, which can be lower. No path between the two was calculated.", "eV": {"r²SCAN+rVV10": -0.27, "HSE06-D3(BJ)": -0.27, "rev-vdW-DF2": -0.32, "RPBE": -0.36}, "agreement": "The slab's 3 methods with dispersion agree on the sign, and span 0.05 eV, or 19% of r²SCAN+rVV10's value. RPBE, without dispersion, has the same sign as r²SCAN+rVV10."}], "states": {"about": "All of these are r²SCAN+rVV10's, unless a key names another method. An atom's number is its place in the cell, and a bonded neighbour is any atom within about 1.3 times the sum of the covalent radii, which at a saddle can be a mere contact. A slab's gap and edges are those of the whole thin slab at its k-points, surface states and underside included, so they aren't the material's own. Those points omit Γ, so they can overstate even the slab's gap, and serve only to compare states. The dipole is the whole cell's, and is positive where its positive end is on top.", "each": [{"state": "Te as an adatom", "formula": "Ga₃₀Sb₃₀H₁₂Te", "forms_relaxed_by_dft": 6, "bonded_neighbours_Å": {"Te73": "Ga1 2.77, Sb4 2.80", "Sb4": "Ga7 2.65, Ga16 2.66, Ga8 2.73, Te73 2.80"}, "bader_charges_e": {"Te73": -0.41, "Sb4": -0.17}, "gap_eV": {"r²SCAN+rVV10": 1.14, "HSE06-D3(BJ)": 1.48}, "band_edges_from_the_vacuum_eV": {"r²SCAN+rVV10": {"highest_filled": -5.17, "lowest_empty": -4.03}, "HSE06-D3(BJ)": {"highest_filled": -5.31, "lowest_empty": -3.84}}, "dipole_e_Å": -0.1, "positions_Å": "Ga1 0.33 0.07 15.93; Sb4 1.97 4.26 15.94; Ga7 -0.28 5.61 15.51; Ga8 4.40 5.45 15.58; Ga16 2.13 2.92 13.64; Te73 1.38 2.05 17.54"}, {"state": "Te in the top layer, and the Sb atom that it displaced as an adatom nearby", "formula": "Ga₃₀Sb₃₀H₁₂Te", "forms_relaxed_by_dft": 8, "bonded_neighbours_Å": {"Sb73": "Ga7 2.81, Ga8 2.81, Sb10 2.94", "Te4": "Ga16 2.61, Ga8 2.71, Ga7 2.71"}, "bader_charges_e": {"Sb73": -0.09, "Te4": -0.55}, "gap_eV": {"r²SCAN+rVV10": 1.18, "HSE06-D3(BJ)": 1.51}, "band_edges_from_the_vacuum_eV": {"r²SCAN+rVV10": {"highest_filled": -5.08, "lowest_empty": -3.9}, "HSE06-D3(BJ)": {"highest_filled": -5.22, "lowest_empty": -3.71}}, "dipole_e_Å": -0.02, "positions_Å": "Te4 2.16 4.23 16.02; Ga7 0.29 6.20 16.01; Ga8 4.03 6.20 16.01; Sb10 2.16 10.22 16.01; Ga16 2.16 2.86 13.80; Sb73 2.16 7.68 17.50"}]}, "run_times": ["relaxations with the learned potential PET-MAD and D3(BJ), 2 runs (73 atoms): 101 to 105 s each on 8 vCPUs (AMD EPYC).", "r²SCAN+rVV10 relaxation in our DFT code, with the learned potential PET-MAD choosing the steps, 14 runs (73 atoms): 59 to 835 s each on 16 vCPUs (AMD EPYC, Intel Xeon).", "r²SCAN+rVV10 single point in our DFT code, with a search for lower electronic states, 14 runs (73 atoms): 114 to 270 s each on 16 vCPUs (AMD EPYC, Intel Xeon).", "rev-vdW-DF2 single point in our DFT code, with a search for lower electronic states, 2 runs (73 atoms): 167 to 226 s each on 16 vCPUs (AMD EPYC, Intel Xeon).", "RPBE single point in our DFT code, with a search for lower electronic states, 2 runs (73 atoms): 141 to 150 s each on 16 vCPUs (AMD EPYC, Intel Xeon).", "HSE06-D3(BJ) single point in our DFT code, with a search for lower electronic states, 2 runs (73 atoms): 25 to 26 s each on one H100."]}